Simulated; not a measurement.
{"formula": "Au4GeP10", "space_group": "R3m", "property": "Bader charges", "method": {"name": "r²SCAN, with Bader's analysis of the density", "program": "our DFT code", "known_error": "In our tests on over 100 crystals, our DFT code's and VASP's mean charges of an element differed by 0.01 e in the median, and by about 0.3 e at most, in perchlorates, where our DFT code's match a calculation with all the electrons."}, "notes": ["Sites are numbered by element in the order of the structure's list, and are given only where an element's atoms differ by 0.05 e or more.", "A Bader charge is not an oxidation state: in a salt it's usually smaller, and in an alloy it also counts how the atoms share the space.", "Our own script averages the atoms' charges, and gives any maximum of the density on a bond between two like atoms of a non-metal or metalloid to those atoms.", "Electrons between the atoms, as in an electride, count as an atom's unless the density has a maximum there.", "The values leave out spin–orbit coupling."], "values": {"mean_charges_e": {"Au": -0.17, "Ge": 0.64, "P": 0.0}, "charges_of_unlike_sites_e": {"Au1": -0.22, "Au2": -0.15, "P1": 0.0, "P2": -0.05, "P3": 0.08, "P4": -0.01}, "mean_basin_volumes_Å3": {"Au": 22.4, "Ge": 16.9, "P": 17.9}}, "structure": {"cell": {"a": 7.347, "c": 18.295}, "sites": [["Au", "3a", 0, 0, 0], ["Au", "9b", 0.132, 0.868, 0.4663], ["Ge", "3a", 0, 0, 0.5824], ["P", "3a", 0, 0, 0.1296], ["P", "9b", 0.1613, 0.8387, 0.3302], ["P", "9b", 0.1713, 0.8287, 0.8338], ["P", "9b", 0.1737, 0.8263, 0.9533]], "relaxed_in": "r²SCAN", "starting_structure": "a guess, made by putting other elements into a structure that a learned potential had relaxed, and scaling its cell"}, "ground_state": {"method": "r²SCAN", "program": "our DFT code", "energy_above_hull_meV_per_atom": 35, "magnetic_order": "none"}, "run_times": {"this_property": ["Our DFT code, r²SCAN single point with Bader charges (15 atoms, 7×7×7 k-mesh): 15 s on 16 vCPUs (AMD EPYC)."]}}